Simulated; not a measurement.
{"formula": "GdRhPt", "space_group": "Imma", "property": "Bader charges", "method": {"name": "r²SCAN, with Bader's analysis of the density", "program": "our DFT code", "known_error": "In our tests on over 100 crystals, our DFT code's and VASP's mean charges of an element differed by 0.01 e in the median, and by about 0.3 e at most, in perchlorates, where our DFT code's match a calculation with all the electrons."}, "notes": ["A Bader charge is not an oxidation state: in a salt it's usually smaller, and in an alloy it also counts how the atoms share the space.", "Our own script averages the atoms' charges, and gives any maximum of the density on a bond between two like atoms of a non-metal or metalloid to those atoms.", "Electrons between the atoms, as in an electride, count as an atom's unless the density has a maximum there.", "The values leave out spin–orbit coupling.", "The remaining notes are on the crystal's structure and ground state.", "r²SCAN can choose the wrong magnetic order in a metal."], "structure": {"cell": {"a": 5.371, "b": 5.368, "c": 7.607}, "sites": [["Gd", "4e", 0, 0.25, 0.6261], ["Rh", "4a", 0, 0, 0], ["Pt", "4c", 0.25, 0.25, 0.25]], "relaxed_in": "r²SCAN", "starting_structure": "a guess, made by putting other elements into another crystal's structure, and relaxing or resizing it with learned potentials"}, "values": {"mean_charges_e": {"Gd": 1.55, "Rh": -0.6, "Pt": -0.95}, "mean_basin_volumes_Å3": {"Gd": 16.4, "Rh": 18.1, "Pt": 20.3}}, "ground_state": {"method": "r²SCAN", "program": "our DFT code", "energy_above_hull_meV_per_atom": 1, "magnetic_order": "ferromagnetic"}, "run_times": {"this_property": ["Our DFT code, r²SCAN single point with Bader charges (6 atoms, 10×10×10 k-mesh, spin-polarised): 48 s on 16 vCPUs (Intel Xeon)."]}}